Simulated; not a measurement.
{"formula": "Hf2NiRh", "space_group": "P2_1/m", "property": "plasma frequency and Fermi velocity", "method": {"name": "r²SCAN", "program": "The DFT code and BoltzTraP2 26.3.1", "known_error": "In our tests on 28 metals, its plasma frequencies missed the measured ones by 13% in the median and were mostly too high, most of all in the magnets Fe and FeSn, at 1.7 and 2.6 times the measured."}, "notes": ["BoltzTraP2 interpolated the bands from 3043 irreducible k-points. The sums over the Fermi surface are at 300 K, without spin–orbit coupling. The plasma frequency is Drude's, unscreened. All electrons are taken to have one mean free path λ, which isn't calculated. Correlations that make electrons heavier are left out."], "structure": {"cell": {"a": 5.202, "b": 4.214, "c": 6.478, "beta": 108.13}, "sites": [["Hf", "2e", 0.2094, 0.25, 0.4306], ["Hf", "2e", 0.2244, 0.25, 0.93], ["Ni", "2e", 0.6746, 0.25, 0.2995], ["Rh", "2e", 0.6793, 0.25, 0.7885]], "relaxed_in": "r²SCAN", "starting_structure": "a guess, made by putting other elements into a known structure and scaling its cell"}, "values": {"plasma_frequency_eV": 3.81, "rms_fermi_velocity_1e5_m_per_s": 3.94, "resistivity_times_mean_free_path_1e-16_ohm_m2": 14.1, "lowest_plasma_frequency_eV": 3.34, "highest_plasma_frequency_eV": 4.07, "resistivity_times_mean_free_path_along_best_axis_1e-16_ohm_m2": 12.3, "resistivity_times_mean_free_path_along_worst_axis_1e-16_ohm_m2": 17.8}, "ground_state": {"method": "r²SCAN", "program": "dft", "energy_above_hull_meV_per_atom": 30, "magnetic_order": "none"}, "notes_on_the_results": {"notes": ["The plasma frequency is 4.07 eV along b, 3.97 along c and 3.34 normal to the bc plane, with a root mean square of 3.81. On their own k-mesh, these sums have 0.60 states per eV and atom at the Fermi level.", "The resistivity times λ is 12.3 × 10⁻¹⁶ Ω m² along b, 13.3 at 2° from c and 17.8 at 2° from the normal to the bc plane, with a harmonic mean of 14.1."]}, "run_times": {"this_property": ["r²SCAN single point with band energies, 9 runs (8 atoms, 336 k-points): from 14 s to 37 s (both of those: bands at 320 k-points) on 16 vCPUs, summing to 3.7 min.", "BoltzTraP2, band interpolation and Boltzmann transport, 4 runs (8 atoms, 5 bands): from 4 s (158 irreducible k-points) to 36 s (3,043 irreducible k-points) on 4 vCPUs (AMD EPYC), summing to 52 s.", "Together these used 63 vCPU-minutes."]}}